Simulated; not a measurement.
{"material": "Pna2₁ ZnSiN₂(010) on P2/c InNbO₄(010)", "family": "junctions of semiconductors and insulators", "design": {"substrate": "InNbO4", "film": "ZnSiN2", "fit": 1}, "method": "One abrupt interface between two stoichiometric slabs in vacuum, at 0 K, with the film strained to the substrate. Indices are on the axes of each space group's standard setting. Each crystal was relaxed beforehand in r²SCAN+rVV10 in VASP. The learned potential PET-MAD ranked its faces and endings, and with D3 chose the arrangement, and but for magnetic metals and some other magnets set the film's thinning and inner displacements and each slab's far face, which DFT holds as they are. r²SCAN+rVV10 in our DFT code (PAW, 480 eV, dipole correction) relaxed up to 6 Å on each side of the interface, and the same atoms of each slab alone, for up to three pairs of endings. The values are those of the pair with the highest work of separation less the cost of its two cuts, which is the potential's less what the bare slabs gain in DFT. Band edges are those of the unstrained bulk crystals in HSE06, plus any spin–orbit shift from r²SCAN in VASP, lined up by the atoms' potentials in each slab's middle, and followed to the interface along any field there.", "check_against_measurements": {"summary": "The valence offsets were compared with published measurements on 103 pairs, whatever face was measured, and the conduction offsets on 40, many of them derived from measured gaps. They were 0.91 and 0.93 eV off (root mean square). Half of the valence offsets were within 0.38 eV, but 19 missed by over 1 eV, and the worst by 3.9 eV. Sorted afterwards, those with a face that is said to be made neutral by a partly filled plane, or with a warning of a field, did no better than predicting no change, and those with a gap of over 6 eV were about 1.2 eV off. The work and the dipole are unchecked. About a fifth of the library was added after this comparison: most of its magnets, ordered alloys and semimetals, every crystal of over 24 atoms, and those with Pr, Nd or a noble gas.", "properties": {"valence offset": {"bar": "missed, with a mean error in a change of 0.92 eV, against a bar of 0.35 and 1.76 for predicting no change", "least_change_taken_as_resolved": "0.95 eV"}, "conduction offset": {"bar": "missed, with a mean error in a change of 0.70 eV, against a bar of 0.35 and 1.42 for predicting no change", "least_change_taken_as_resolved": "0.95 eV"}}}, "warnings": ["Nothing tests how far the two crystals would react in time, or whether this interface could be grown. Other faces, endings or oxygen contents can give very different values."], "substrate": {"formula": "InNbO4", "space_group": "P2/c", "lattice_lengths_A": [4.849, 5.783, 5.146], "face": "(010)", "cells_in_the_ending": 1, "outer_planes_before_relaxing": "O₂, In at 0.4 Å, Nb at 1.2 Å, O₂ at 1.6 Å", "on_the_relaxed_bare_face": "each element's outermost atom lies at a depth of 0.0 Å for O, 0.6 Å for In and 1.1 Å for Nb", "hse06_gap_eV": 4.87, "r2scan_rvv10_gap_without_spin_orbit_coupling_eV": 3.82, "spin_orbit_coupling_included": true, "bare_ionisation_energy_eV": 8.0, "bare_electron_affinity_eV": 3.14}, "film": {"formula": "ZnSiN2", "space_group": "Pna2_1", "lattice_lengths_A": [5.229, 6.244, 5.019], "face": "(010)", "cells_in_the_ending": 1, "outer_planes_before_relaxing": "ZnSiN, N at 0.3 Å, ZnSiN at 1.7 Å, N at 1.9 Å", "on_the_relaxed_bare_face": "each element's outermost atom lies at a depth of 0.0 Å for N, 0.3 Å for Zn and 0.5 Å for Si", "note": "The lattice lengths are the unstrained crystal's, and the bare levels the strained film's.", "hse06_gap_eV": 4.88, "r2scan_rvv10_gap_without_spin_orbit_coupling_eV": 3.86, "spin_orbit_coupling_included": true, "bare_ionisation_energy_eV": 7.17, "bare_electron_affinity_eV": 2.29}, "fit": "1 cell of ZnSiN₂(010) on 1 of InNbO₄(010), with [001] along [100], in 25.0 Å² and 96 atoms; the film is strained by −1.2% and −3.7% in the plane and +1.9% along its normal", "values": {"valence_offset_eV": 0.96, "conduction_offset_eV": 0.97, "work_of_separation_J_per_m2": 2.48, "shortest_distance_across_A": 1.68, "interface_dipole_eV": 0.12, "alignment": "staggered (type II), with the lower conduction edge in InNbO₄ and the higher valence edge in ZnSiN₂"}, "standard_errors": {}, "definitions": {"valence_offset_eV": "The film's valence edge less the substrate's.", "conduction_offset_eV": "The film's conduction edge less the substrate's.", "work_of_separation_J_per_m2": "The energy to part the interface into two relaxed slabs, with the film still strained.", "shortest_distance_across_A": "The shortest distance between an atom of the substrate and one of the film.", "interface_dipole_eV": "How far joining raises the film's levels against the substrate's, from where a common vacuum level puts them."}, "search": ["the learned potential PET-MAD, with D3's dispersion, relaxed 32 placings of 2 pairs of endings, and has a work of separation of 2.37 J/m² for this one", "InNbO₄ ends, before relaxing and in one cell of its face, in O₂, In at 0.4 Å, Nb at 1.2 Å, O₂ at 1.6 Å", "ZnSiN₂ ends, before relaxing and in one cell of its face, in ZnSiN, N at 0.3 Å, ZnSiN at 1.7 Å, N at 1.9 Å"], "other_endings": ["in the same DFT with ZnSiN₂ ending in another arrangement of the same planes, which ranks 0.18 J/m² behind: valence offset +0.92 eV, conduction offset +0.93 eV, dipole +0.10 eV and work of separation 2.42 J/m², with a bare ionisation energy of 7.18 eV for ZnSiN₂ and Si–O nearest across (its joined cell's furthest atom, of O, moved 0.85 Å)"], "bonding": "shortest distance across 1.68 Å (Si–O, the film's atom first); contacts within 1.17 times their covalent radii and 0.7 Å of both atoms' shortest: Si–O 4.0 per nm² at 1.68 Å, Zn–O 4.0 per nm² at 1.95 Å, N–In 4.0 per nm² at 2.25 Å, N–Nb 4.0 per nm² at 2.30 Å", "structure": {"cell_A": [[4.849, 0.0, 0.0], [0.092, 5.145, 0.0], [0.0, 0.0, 53.76]], "symbols": "O O In Nb O O O O Nb In O O O O In Nb O O O O Nb In O O O O In Nb O O O O Nb In O O O O In Nb O O O O Nb In O O N Si Zn N N Zn Si N N Si Zn N N Zn Si N N Si Zn N N Zn Si N N Si Zn N N Zn Si N N Si Zn N N Zn Si N N Si Zn N N Zn Si N", "substrate_atoms": 48, "positions_from_the_learned_potential_A": [[1.3, 2.28, 6.53], [3.59, 0.3, 6.53], [4.91, 3.87, 7.12], [2.44, 1.29, 7.62], [1.45, 4.9, 8.19], [3.53, 2.83, 8.19], [3.49, 0.29, 9.33], [1.41, 2.29, 9.33], [2.49, 3.86, 9.82], [0.02, 1.29, 10.57], [3.74, 3.07, 10.97], [1.25, 4.65, 10.97], [1.2, 2.07, 12.31], [3.69, 0.51, 12.31], [4.92, 3.86, 12.68], [2.45, 1.29, 13.49], [1.47, 4.83, 13.94], [3.52, 2.89, 13.94], [3.48, 0.31, 15.11], [1.42, 2.26, 15.11], [2.49, 3.86, 15.56], [4.87, 1.29, 16.36], [3.74, 3.08, 16.73], [1.25, 4.64, 16.73], [1.2, 2.07, 18.09], [3.69, 0.51, 18.09], [4.92, 3.86, 18.47], [2.45, 1.29, 19.27], [1.47, 4.83, 19.72], [3.52, 2.89, 19.72], [3.48, 0.31, 20.89], [1.42, 2.26, 20.89], [2.49, 3.86, 21.34], [4.87, 1.29, 22.15], [3.74, 3.08, 22.52], [1.25, 4.64, 22.52], [1.23, 2.09, 23.81], [3.75, 0.53, 23.88], [4.9, 3.85, 24.26], [2.43, 1.29, 24.99], [1.51, 4.83, 25.44], [3.59, 2.85, 25.65], [3.42, 0.26, 26.59], [1.42, 2.3, 26.49], [2.48, 3.91, 27.23], [4.86, 1.37, 27.57], [3.15, 2.36, 28.37], [0.81, 4.39, 27.88], [3.05, 2.17, 47.23], [2.52, 3.63, 46.71], [0.08, 2.19, 46.94], [0.9, 3.99, 46.83], [3.34, 4.57, 45.57], [2.56, 1.27, 45.48], [0.21, 4.66, 45.42], [0.58, 1.16, 45.23], [0.62, 3.74, 43.99], [0.14, 2.08, 43.82], [2.62, 3.87, 43.77], [3.27, 1.98, 43.66], [0.85, 1.43, 42.39], [0.22, 4.69, 42.24], [2.56, 1.33, 42.23], [3.08, 4.81, 42.06], [3.03, 2.24, 40.82], [2.61, 3.91, 40.65], [0.18, 2.12, 40.63], [0.9, 4.0, 40.47], [3.33, 4.56, 39.22], [2.57, 1.31, 39.06], [0.19, 4.66, 39.05], [0.58, 1.17, 38.87], [0.63, 3.74, 37.64], [0.15, 2.09, 37.46], [2.62, 3.88, 37.45], [3.28, 1.99, 37.29], [0.85, 1.43, 36.04], [0.22, 4.69, 35.88], [2.56, 1.33, 35.87], [3.08, 4.81, 35.69], [3.04, 2.24, 34.46], [2.61, 3.9, 34.28], [0.18, 2.12, 34.27], [0.89, 4.0, 34.13], [3.32, 4.55, 32.85], [2.57, 1.31, 32.72], [0.18, 4.65, 32.71], [0.58, 1.16, 32.52], [0.65, 3.72, 31.33], [0.13, 2.09, 31.12], [2.63, 3.92, 31.0], [3.26, 2.0, 30.99], [0.83, 1.47, 29.66], [0.14, 4.64, 29.69], [2.55, 1.34, 29.57], [3.09, 4.87, 29.25]], "relaxed_positions_A": [[1.3, 2.28, 6.53], [3.59, 0.3, 6.53], [4.91, 3.87, 7.12], [2.44, 1.29, 7.62], [1.45, 4.9, 8.19], [3.53, 2.83, 8.19], [3.49, 0.29, 9.33], [1.41, 2.29, 9.33], [2.49, 3.86, 9.82], [0.02, 1.29, 10.57], [3.74, 3.07, 10.97], [1.25, 4.65, 10.97], [1.2, 2.07, 12.31], [3.69, 0.51, 12.31], [4.92, 3.86, 12.68], [2.45, 1.29, 13.49], [1.47, 4.83, 13.94], [3.52, 2.89, 13.94], [3.48, 0.31, 15.11], [1.42, 2.26, 15.11], [2.49, 3.86, 15.56], [4.87, 1.29, 16.36], [3.74, 3.08, 16.73], [1.25, 4.64, 16.73], [1.2, 2.07, 18.09], [3.69, 0.51, 18.09], [4.92, 3.86, 18.47], [2.45, 1.29, 19.27], [1.47, 4.83, 19.72], [3.52, 2.89, 19.72], [3.48, 0.31, 20.89], [1.42, 2.26, 20.89], [2.49, 3.86, 21.34], [4.87, 1.29, 22.15], [3.74, 3.08, 22.52], [1.25, 4.64, 22.52], [1.23, 2.1, 23.81], [3.74, 0.52, 23.87], [4.9, 3.85, 24.28], [2.43, 1.3, 24.99], [1.5, 4.84, 25.45], [3.61, 2.84, 25.66], [3.43, 0.26, 26.59], [1.42, 2.3, 26.49], [2.49, 3.91, 27.24], [4.86, 1.38, 27.57], [3.14, 2.35, 28.38], [0.81, 4.39, 27.88], [3.04, 2.15, 47.26], [2.51, 3.62, 46.74], [0.08, 2.18, 46.97], [0.9, 3.98, 46.85], [3.33, 4.56, 45.6], [2.56, 1.26, 45.51], [0.2, 4.65, 45.44], [0.58, 1.15, 45.26], [0.62, 3.73, 44.02], [0.13, 2.07, 43.85], [2.61, 3.86, 43.8], [3.26, 1.97, 43.69], [0.84, 1.42, 42.42], [0.21, 4.68, 42.26], [2.55, 1.32, 42.26], [3.07, 4.8, 42.08], [3.03, 2.23, 40.85], [2.6, 3.9, 40.67], [0.17, 2.11, 40.66], [0.89, 3.99, 40.5], [3.32, 4.55, 39.25], [2.56, 1.3, 39.09], [0.18, 4.65, 39.08], [0.57, 1.16, 38.9], [0.62, 3.73, 37.67], [0.14, 2.08, 37.49], [2.61, 3.87, 37.48], [3.28, 1.98, 37.32], [0.84, 1.42, 36.07], [0.21, 4.68, 35.91], [2.55, 1.32, 35.89], [3.07, 4.8, 35.72], [3.03, 2.23, 34.49], [2.6, 3.9, 34.3], [0.17, 2.11, 34.3], [0.89, 3.99, 34.15], [3.31, 4.54, 32.87], [2.56, 1.3, 32.74], [0.18, 4.65, 32.73], [0.57, 1.15, 32.53], [0.64, 3.72, 31.34], [0.12, 2.08, 31.13], [2.62, 3.92, 31.02], [3.26, 1.99, 31.01], [0.83, 1.47, 29.67], [0.14, 4.64, 29.7], [2.54, 1.34, 29.58], [3.08, 4.87, 29.26]], "largest_force_eV_per_A": 0.065}, "run_times": ["structure search with the learned potential PET-MAD and D3 (96 atoms): 179 s on 16 vCPUs (AMD EPYC).", "r²SCAN+rVV10 potentials and edges of a bulk crystal in our DFT code, 2 runs (12 to 16 atoms): 5 to 7 s each on 16 vCPUs (AMD EPYC).", "HSE06 band edges of a bulk crystal in our DFT code, 2 runs (12 to 16 atoms): 10 to 12 s each on 16 vCPUs (AMD EPYC, Intel Xeon).", "r²SCAN+rVV10 relaxation of a slab in our DFT code, 5 runs (48 to 96 atoms): 32 to 179 s each on 16 vCPUs (AMD EPYC, Intel Xeon).", "r²SCAN+rVV10 single point of a slab in our DFT code, 5 runs (48 to 96 atoms): 15 to 99 s each on 16 vCPUs (AMD EPYC, Intel Xeon)."]}